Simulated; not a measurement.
{"property": "nucleation of a metal on a surface: a small cluster, flat against heaped", "metal": "Mn", "atoms": 6, "substrate": "bare monoclinic HfO₂(-111)", "series": ["Mn clusters on bare monoclinic HfO₂(-111), by the number of atoms", "Clusters of 6 atoms on bare monoclinic HfO₂(-111), by the metal", "Clusters of 6 Mn atoms, by the substrate"], "slab": "The slab was cut from the bulk crystal, with 3 trilayers, of which the lowest is held. Its back is bare and relaxed. Its cell has 108 atoms.", "method": "Plane-wave PAW DFT, with a dipole correction, a 2×2 k-mesh and 0.03 eV of Gaussian smearing, from which the energies are extrapolated to none. r²SCAN+rVV10 (cutoff 570 eV) chose the structures. PBEsol (510 eV) and rev-vdW-DF2 (510 eV) relaxed those again wherever they give a value, with no wider search. All are on r²SCAN+rVV10's lattice. HSE06+D3(BJ) (510 eV) gives single points on r²SCAN+rVV10's structures. In the DFT code each final energy had a search for lower electronic states with collinear spins, which doesn't try every magnetic order. There is no spin–orbit, zero-point or thermal term, and no vibrations were calculated. The free atom is in each method's lowest state, which needn't be the real atom's.", "search": "The learned potentials PET-MAD-S v1.6.0 and PET-OMat-S v1.0.0 (with D3) and a third one relaxed 530 random, grown and altered starts, and any that split or came within 4.3 Å of its periodic image was dropped. r²SCAN+rVV10 at 450 eV on a 1×1 k-mesh shifted off Γ began to relax 23 of their low structures, and went on with 9, of which 5 had the full settings. A potential also chose some of the relaxations' steps, but every structure here ends on DFT's own forces (at most 0.06 eV/Å, or 0.08 in the other relaxed methods).", "definitions": "A cluster is heaped if an atom sits on top of others, or stands over 1.2 Å above one and clearly further from the slab, so an upright one counts. Any other is called flat, and can be tilted, puckered or even three-dimensional. Either may be a saddle. One under which a bond of the slab has parted counts apart, as reacted. Reactions, alloying and defects weren't searched for. But for their difference, the energies are of the lower of flat and heaped, and a positive binding is a gain.", "known_errors": "This method missed our own marks against measurements. In r²SCAN+rVV10, dimers' binding on metals had a median error of 47% (0.09 eV; always guessing the measured median gives 34%), too strong in 6 of 14, with the right sign in 10 of 11 changes over 0.1 eV. Lone atoms' binding, nearly all on metals, had a median error of 26% (0.53 eV; always guessing the measured median gives 15%), too strong in 21 of 26, with the right sign in 48 of 62 changes over 0.1 eV. Whether the flat cluster of six is the lower gave the observed wetting in 50 of 59 pairs, and wrongly said 'wets' in 9 and 'does not wet' in 0, while guessing that metals alone are wetted gets 50. No nitride, silica or passivated face was among these. A search of twice the effort from another seed, on 25 random pairs of this sort, ended over 0.1 eV lower for 8 of 129 structures and as much higher for 1 (by at most 1.2 eV, or 11% of that one's binding against free atoms). It found 6 forms that the first hadn't, and missed 3. With a denser mesh (and a metal one layer thicker) or a wider sheet, the binding per atom of 12 clusters of four against free atoms moved by at most 0.09 eV (2%). Heaped less flat moved by at most 0.11 eV (10% of its mean size), but for one case whose new search missed the lowest heap, by 2.0 eV.", "doubts": ["Some of these results are doubtful; see the notes after them."], "note": "Its flat form's atoms differ in height by 1.1 Å, so that form isn't a level layer.", "energies_eV": {"heaped less flat, for the whole cluster (positive if flat is lower)": {"r²SCAN+rVV10": 0.04, "HSE06+D3(BJ)": 0.56}, "binding per atom, against lone adatoms": {"r²SCAN+rVV10": 0.74, "PBEsol": 1.23, "rev-vdW-DF2": 1.06, "HSE06+D3(BJ)": 0.53}, "binding of the last atom, against a lone adatom": {"r²SCAN+rVV10": 1.26, "PBEsol": 1.86, "rev-vdW-DF2": 1.68}, "binding per atom, against free atoms": {"r²SCAN+rVV10": 2.26, "PBEsol": 2.77, "rev-vdW-DF2": 2.35, "HSE06+D3(BJ)": 1.81}, "binding against two clusters, of 4 and 2 atoms": {"r²SCAN+rVV10": 1.55, "PBEsol": 3.02, "rev-vdW-DF2": 2.68, "HSE06+D3(BJ)": 1.07}, "binding against two clusters, of 3 and 3 atoms": {"r²SCAN+rVV10": 1.93, "PBEsol": 3.47, "rev-vdW-DF2": 3.52}}, "agreement_on_the_sign": {"heaped less flat, for the whole cluster (positive if flat is lower)": "too close to tell, as a value is within 0.05 eV of zero", "binding per atom, against lone adatoms": "all 4 methods agree"}, "changes_of_form": ["In PBEsol the flat cluster became heaped.", "In rev-vdW-DF2 the flat cluster became heaped."], "reacted_over_the_lowest_intact_in_r²SCAN+rVV10_eV": 0.06, "structures_in_r²SCAN+rVV10": {"surface_cell_ang": [[11.87, 0.0], [-4.94, 11.03]], "flat": {"shape": "three-dimensional", "raised_atoms": 0, "distances_between_neighbours_ang": [2.42, 2.43, 2.44, 2.57, 2.67, 2.69, 2.71, 2.82], "each_atom's_nearest_in_the_slab_ang": ["O 2.35", "O 1.98, O 2.26", "Hf 3.35", "O 1.97", "O 1.97", "O 2.01"], "heights_over_the_clean_slab's_highest_atom_but_H_ang": [1.48, 0.91, 1.99, 0.86, 1.69, 0.95], "largest_move_of_a_slab_atom_but_H_ang": 0.53, "bader_charge_e": 1.29, "atoms'_Hirshfeld_moments_muB": [4.8, -4.2, 4.6, -2.6, 4.9, -4.3], "moment_of_the_cell_muB": 4.0, "highest_filled_and_lowest_empty_level_on_the_mesh_from_the_vacuum_eV": [-3.9, -3.01], "binding_within_the_cluster_lifted_off_and_frozen_eV": 5.88, "binding_of_that_frozen_cluster_to_the_slab_eV": 7.69, "distance_to_its_periodic_image_ang": 7.2, "atoms_from_its_middle_ang": ["Mn 0.49 1.77 0.17", "Mn -2.14 2.06 -0.40", "Mn -1.39 -0.26 0.68", "Mn 0.75 -0.56 -0.46", "Mn 3.02 -0.36 0.38", "Mn -0.73 -2.66 -0.37"], "nearest_slab_atoms_ang": ["O 1.35 -0.75 -2.32", "O 3.88 0.25 -1.28", "O -1.86 3.82 -1.28", "O -2.36 -3.38 -1.29", "O -1.99 1.51 -2.59", "O 1.10 3.10 -1.67", "O 0.38 -4.38 -1.69", "Hf -0.81 -0.31 -2.62", "Hf 2.23 1.20 -2.23", "O -0.42 -2.36 -3.25", "O -4.57 3.04 -1.81", "Hf -3.99 0.81 -2.38", "Hf -0.68 3.10 -2.87", "Hf -1.35 -4.29 -2.89", "Hf 1.67 -2.80 -2.35", "O -2.77 -0.91 -2.42"]}, "heaped": {"shape": "three-dimensional", "raised_atoms": 2, "distances_between_neighbours_ang": [2.3, 2.34, 2.41, 2.46, 2.48, 2.65, 2.65, 2.74, 2.78, 2.81], "each_atom's_nearest_in_the_slab_ang": ["O 2.04", "O 1.99", "O 1.93", "Hf 3.53", "O 2.10", "Hf 4.11"], "heights_over_the_clean_slab's_highest_atom_but_H_ang": [0.85, 1.08, 1.59, 2.45, 1.24, 2.8], "largest_move_of_a_slab_atom_but_H_ang": 0.6, "bader_charge_e": 0.86, "atoms'_Hirshfeld_moments_muB": [0.8, -4.4, 4.4, -4.5, 4.3, -4.5], "moment_of_the_cell_muB": -4.0, "highest_filled_and_lowest_empty_level_on_the_mesh_from_the_vacuum_eV": [-3.67, -2.6], "binding_within_the_cluster_lifted_off_and_frozen_eV": 6.83, "binding_of_that_frozen_cluster_to_the_slab_eV": 6.68, "distance_to_its_periodic_image_ang": 8.1, "atoms_from_its_middle_ang": ["Mn 0.05 0.01 -0.82", "Mn -1.73 -1.67 -0.58", "Mn 2.33 0.33 -0.08", "Mn 0.70 -1.58 0.78", "Mn -0.25 2.44 -0.43", "Mn -1.09 0.47 1.13"], "nearest_slab_atoms_ang": ["O 3.26 0.92 -1.66", "O -3.06 -2.73 -1.62", "O 0.70 -0.11 -2.75", "O 0.42 3.72 -1.96", "Hf -1.43 0.35 -2.97", "Hf 1.58 1.80 -2.63", "O -0.24 -3.80 -2.09", "O -3.40 -0.24 -2.65", "Hf 1.00 -2.18 -2.69", "O -1.08 -1.73 -3.57", "Hf -1.41 3.76 -3.17", "O -2.47 4.51 -1.66", "Hf -2.00 -3.65 -3.19"]}, "reacted": {"shape": "planar", "distances_between_neighbours_ang": [2.52, 2.57, 2.58, 2.63, 2.63, 2.64, 2.71, 3.02, 3.03], "each_atom's_nearest_in_the_slab_ang": ["O 2.04", "Hf 3.14, O 3.36, O 3.40, Hf 3.55, O 3.57", "O 2.04", "O 1.96", "O 2.10", "O 2.05, O 2.10"], "heights_over_the_clean_slab's_highest_atom_but_H_ang": [1.33, 1.58, 1.33, 1.33, 1.49, 0.89], "slab_bonds_parted": {"Hf–O": 1}, "largest_move_of_a_slab_atom_but_H_ang": 0.85, "bader_charge_e": 1.32, "atoms'_Hirshfeld_moments_muB": [-4.3, 4.0, -4.5, -4.5, -4.5, -4.1], "moment_of_the_cell_muB": -18.0, "highest_filled_and_lowest_empty_level_on_the_mesh_from_the_vacuum_eV": [-3.94, -3.18], "distance_to_its_periodic_image_ang": 7.1, "atoms_from_its_middle_ang": ["Mn 2.04 1.80 0.00", "Mn 0.00 0.16 0.25", "Mn 2.31 -0.81 0.00", "Mn -0.27 -2.39 0.00", "Mn -2.46 -0.80 0.17", "Mn -1.61 2.04 -0.43"], "nearest_slab_atoms_ang": ["O -0.61 -3.81 -1.30", "O 2.76 2.80 -1.62", "O 2.99 -1.20 -1.88", "O -0.29 3.36 -1.29", "O -3.43 -1.14 -1.66", "O -3.08 3.22 -1.39", "Hf -2.13 0.28 -2.58", "O -1.01 -1.41 -2.59", "Hf 0.94 -0.66 -2.63", "O -0.29 1.07 -2.97", "Hf -2.32 -3.01 -2.17", "Hf 4.02 0.79 -2.09", "Hf -1.68 4.55 -2.26", "Hf 0.95 2.69 -2.83"]}}, "states_in_HSE06+D3(BJ)": {"flat": {"moment_of_the_cell_muB": 4.0, "highest_filled_and_lowest_empty_level_on_the_mesh_from_the_vacuum_eV": [-3.89, -2.57]}, "heaped": {"moment_of_the_cell_muB": -6.0, "highest_filled_and_lowest_empty_level_on_the_mesh_from_the_vacuum_eV": [-3.46, -2.4]}, "clean slab": {"band_edges_from_the_vacuum_on_a_2x2_mesh_through_Gamma_eV": [-7.52, -1.91]}, "D3's_part_of_heaped_less_flat_which_can_jump_with_coordination_eV": 0.21}, "lone_adatom": {"binding_against_the_free_atom_eV": {"r²SCAN+rVV10": 1.52, "PBEsol": 1.54, "rev-vdW-DF2": 1.29, "HSE06+D3(BJ)": 1.28}, "in_r²SCAN+rVV10": {"each_atom's_nearest_in_the_slab_ang": ["O 2.00"], "heights_over_the_clean_slab's_highest_atom_but_H_ang": [1.14], "largest_move_of_a_slab_atom_but_H_ang": 0.25, "bader_charge_e": 0.32, "atoms'_Hirshfeld_moments_muB": [5.0], "moment_of_the_cell_muB": 5.0, "highest_filled_and_lowest_empty_level_on_the_mesh_from_the_vacuum_eV": [-4.29, -2.48]}}, "free_atom's_unpaired_electrons": {"r²SCAN+rVV10": 5.0, "PBEsol": 5.0, "rev-vdW-DF2": 5.0, "HSE06+D3(BJ)": 5.0}, "clean_slab_in_r²SCAN+rVV10": {"band_edges_from_the_vacuum_on_a_2x2_mesh_through_Gamma_eV": [-6.84, -2.35]}, "other_runs": "Those of the lone adatom, the clean slab and the other references are in this pair's record of two atoms, and each smaller cluster's in its own.", "notes_on_the_results": {"doubts": ["With 1 Mn a reacted structure lies lower in r²SCAN+rVV10, so the intact ones that the energies use are only metastable.", "The program questioned the state or energy of the flat cluster in PBEsol (unconfirmed_state) and the flat cluster in rev-vdW-DF2 (unconfirmed_state)."]}, "run_times": ["relaxations with a learned potential, and not DFT, 5 runs (114 atoms): 1 to 39 s each on one shared H100.", "search for a cluster's structures on the learned potential PET-MAD-S v1.6.0 (114 atoms): 950 s on 8 vCPUs (AMD EPYC).", "search for a cluster's structures on the learned potential PET-OMat-S v1.0.0 (114 atoms): 830 s on 8 vCPUs (AMD EPYC).", "r²SCAN+rVV10 points of a first look at a cluster, in the DFT code, 8 runs (114 atoms): 409 to 1,170 s each on 8 vCPUs (AMD EPYC, Intel Xeon).", "r²SCAN+rVV10 points of a first look at a cluster (first steps chosen on PET-MAD-S v1.6.0, corrected to them), in the DFT code, 7 runs (114 atoms): 666 to 1,487 s each on 8 vCPUs (AMD EPYC, Intel Xeon).", "r²SCAN+rVV10 points of a first look at a cluster (first steps chosen on PET-OMat-S v1.0.0, corrected to them), in the DFT code, 8 runs (114 atoms): 618 to 1,644 s each on 8 vCPUs (AMD EPYC, AMD EPYC 9755, Intel Xeon).", "r²SCAN+rVV10 points that relax a cluster, in the DFT code, 5 runs (114 atoms): 607 to 1,941 s each on 8 vCPUs (AMD EPYC, AMD EPYC 9755, Intel Xeon).", "r²SCAN+rVV10 points that relax a cluster (first steps chosen on PET-OMat-S v1.0.0, corrected to them), in the DFT code, 3 runs (114 atoms): 558 to 3,421 s each on 8 vCPUs (AMD EPYC, Intel Xeon).", "r²SCAN+rVV10 points that relax a cluster (first steps chosen on PET-MAD-S v1.6.0, corrected to them), in the DFT code (114 atoms): 4,195 s on 8 vCPUs (AMD EPYC).", "r²SCAN+rVV10 points that relax a cluster, with the search for lower states, in the DFT code, 6 runs (114 atoms): 3,429 to 10,494 s each on 16 vCPUs (AMD EPYC, AMD EPYC 9755, Intel Xeon, Intel Xeon 6975P-C).", "r²SCAN+rVV10 points that relax a cluster, with the search for lower states (first steps chosen on PET-OMat-S v1.0.0, corrected to them), in the DFT code (114 atoms): 4,895 s on 16 vCPUs (AMD EPYC).", "PBEsol points that relax a cluster, with the search for lower states, in the DFT code, 2 runs (114 atoms): 2,500 to 2,924 s each on 16 vCPUs (AMD EPYC, Intel Xeon 6975P-C).", "rev-vdW-DF2 points that relax a cluster, with the search for lower states, in the DFT code, 2 runs (114 atoms): 1,667 to 2,377 s each on 16 vCPUs (AMD EPYC, Intel Xeon 6975P-C).", "HSE06+D3(BJ) single point of a cluster on its slab, with the search for lower states, in the DFT code, 2 runs (114 atoms): 185 to 480 s each on one H100.", "r²SCAN+rVV10 single points of a cluster lifted off its slab, with the search for lower states, in the DFT code, 2 runs (6 atoms): 879 to 1,208 s each on 8 vCPUs (AMD EPYC 9755, Intel Xeon)."]}